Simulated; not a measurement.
{"subject": "Diffusion of Ru in place of Al, with one Al vacancy, along the Σ5 (210)[001] symmetric tilt boundary of Al3Sc (L12)", "series": ["Vacancies, alone or with a guest, diffusing along the Σ5 (210)[001] symmetric tilt boundary of Al3Sc (L12), in which the moving element changes", "Diffusion of Ru in place of Al, with one Al vacancy, along grain boundaries of Al3Sc (L12), in which the boundary changes"], "method": "Plane-wave PAW r²SCAN, at a cutoff of 450 eV, with no spin–orbit coupling, zero-point energy, tunnelling or entropy. The periodic cell has 168 sites and one defect, 9.1 Å from its images. Its size is fixed, as are the atoms at its second boundary, 13.2 Å away. The perfect crystal's cell has 108 sites, and meshes that are about as dense. A learned potential proposed the defect's forms and the hops between them, some of several atoms at once, within about 4.5 Å of the boundary. An optimiser of ours then relaxed on r²SCAN's forces the forms that might be lowest, and the forms and saddles of the lowest routes, aiming at 0.03 eV/Å, on 3 k-points and with a Gaussian smearing of 0.25 eV. Those runs had no spin. It passed by those of the host's hops that the potential, corrected by the case's DFT results, put about 0.3 eV or more under their route's top. Hops in which atoms pass from site to site in a ring round the cell, or that take an antisite about half its width from the rest of the defect, were left out. Each relaxed hop was traced from end to end, in steps that move no atom by more than about 1 Å, so a short one may have no points but its ends and its top. No frequencies were calculated. Each energy is a single point on 18 k-points, with a search for lower electronic states, extrapolated from a smearing of 0.15 eV. There the program solves a few k-points and interpolates to the rest, and the search's trials take a coarser mesh. The other methods are such single points on r²SCAN's deciding structures, on 18 k-points, scaled to their own volume of Al3Sc: PBEsol (360 eV, lengths × 0.9961) and RPBE (360 eV, lengths × 1.0128). Lengths, charges and moments are r²SCAN's. A route is a chain of hops that carries Ru on without end, at least partly along the named direction, and its migration barrier is its highest point over that defect's lowest form. A guest and its vacancy or extra atom travel together, within about half the cell's width, so routes on which they part are left out. Of the host's atoms only Al was sent from site to site, so forms and routes with antisites weren't sought, though any that turned up count. They could raise or lower the barrier. Each migration barrier counts from the lowest state in its own cell, so where the boundary binds the mover it can have a higher one than the crystal and still carry more.", "known_errors": "In random cases without a gap, a second search, twice as hard and on another potential, changed the easiest direction's value by 0.03 eV on average (2% of the mean value), and by over 0.1 eV in 4 of 32, and the other direction's by 0.02 eV on average (1% of the mean value), and by over 0.1 eV in 3 of 32. In tests, mostly of metals' grain boundaries, a new search in a cell of about twice the area changed the easiest direction's value by 0.15 eV on average (8% of the mean value), and by over 0.1 eV in 7 of 12, and the other direction's by 0.13 eV on average (6% of the mean value), and by over 0.1 eV in 3 of 11. One ordered boundary or interface at 0 K isn't a real one, which is more disordered and has many routes. ", "lab_check": "Too few measurements could be compared to pass or fail our migration barriers in conducting compounds. The mean error of r²SCAN was 1.56 eV for 3 loosely measured activation energies of guests in films of TiN (205% of their size, with all of ours too high). Such measurements disagree widely, and a film may have open gaps between its grains.", "clean_boundary": {"method": "r²SCAN", "crystal": "L12", "sigma": 5, "disorientation_deg": 36.87, "energy_J_m2": 0.9, "excess_volume_A": 0.41, "work_of_separation_J_m2": 2.28, "roomiest_hole_radius_A": 2.34, "roomiest_hole_radius_in_the_bulk_A": 2.04, "repeat_in_coincidence_cells": 1, "found_by": "A search of 1,721 trials on interatomic potentials, ranked by the learned PET-MAD, varied the grains' slide, the boundary's number of atoms and its repeat, at the crystal's composition. r²SCAN relaxed the lowest candidates, and this is the lowest of those that ended soundly, or the simplest that ties with it. Another form lies within 3% of its energy."}, "doubts": ["Some of these results are doubtful; see the notes after them."], "in_the_perfect_crystal": [{"defect": "Ru in place of Al, with one Al vacancy", "searched": {"PET-MAD": {"starts": 30, "forms": 10, "paths": 30}, "r²SCAN": {"forms": 10, "paths": 1, "further_tops_looked_at": 1}}, "forms": [{"form": "A", "Ru": {"neighbours_A": {"Al": [2.73, 2.73, 2.77, 2.77, 2.77, 2.77, 2.81, 2.81], "Sc": [2.85, 2.85, 2.99, 2.99]}, "next_atom_beyond_those_A": 4.08, "Voronoi_volume_A3": 15.8, "from_the_nearest_Al_site_A": 0.09, "Bader_charge_e": -2.48}, "emptiest_Al_site_before_it_was_emptied": {"neighbours_A": {"Sc": [2.89, 2.89, 2.89, 2.89], "Al": [2.89, 2.89, 2.89, 2.89, 2.89, 2.89, 2.89, 2.89]}, "next_atom_beyond_those_A": 4.09, "Voronoi_volume_A3": 17.1}, "nearest_atom_to_that_site_now_A": 2.86, "Ru_to_that_A": 4.0, "over_the_lowest_form_eV": {"r²SCAN": 0.0}}, {"form": "B", "Ru": {"neighbours_A": {"Al": [2.75, 2.75, 2.76, 2.76, 2.76, 2.76, 2.77, 2.77], "Sc": [2.92, 2.92, 2.94, 2.94]}, "next_atom_beyond_those_A": 4.08, "Voronoi_volume_A3": 15.7, "from_the_nearest_Al_site_A": 0.01, "Bader_charge_e": -2.47}, "emptiest_Al_site_before_it_was_emptied": {"neighbours_A": {"Sc": [2.89, 2.89, 2.89, 2.89], "Al": [2.89, 2.89, 2.89, 2.89, 2.89, 2.89, 2.89, 2.89]}, "next_atom_beyond_those_A": 4.09, "Voronoi_volume_A3": 17.1}, "nearest_atom_to_that_site_now_A": 2.86, "Ru_to_that_A": 7.64, "over_the_lowest_form_eV": {"r²SCAN": 0.03}}, {"form": "C", "Ru": {"neighbours_A": {"Al": [2.76, 2.76, 2.76, 2.76, 2.76, 2.76, 2.76, 2.76], "Sc": [2.92, 2.93, 2.93, 2.93]}, "next_atom_beyond_those_A": 4.09, "Voronoi_volume_A3": 15.7, "from_the_nearest_Al_site_A": 0.0, "Bader_charge_e": -2.5}, "emptiest_Al_site_before_it_was_emptied": {"neighbours_A": {"Sc": [2.89, 2.89, 2.89, 2.89], "Al": [2.89, 2.89, 2.89, 2.89, 2.89, 2.89, 2.89, 2.89]}, "next_atom_beyond_those_A": 4.09, "Voronoi_volume_A3": 17.1}, "nearest_atom_to_that_site_now_A": 2.84, "Ru_to_that_A": 5.78, "over_the_lowest_form_eV": {"r²SCAN": 0.04}}, {"form": "D", "Ru": {"neighbours_A": {"Al": [2.67, 2.73, 2.73, 2.74, 2.74, 2.78, 2.78], "Sc": [2.87, 2.87, 2.92, 2.92]}, "next_atom_beyond_those_A": 4.01, "Voronoi_volume_A3": 16.4, "from_the_nearest_Al_site_A": 0.11, "Bader_charge_e": -2.47}, "emptiest_Al_site_before_it_was_emptied": {"neighbours_A": {"Sc": [2.89, 2.89, 2.89, 2.89], "Al": [2.89, 2.89, 2.89, 2.89, 2.89, 2.89, 2.89, 2.89]}, "next_atom_beyond_those_A": 4.09, "Voronoi_volume_A3": 17.1}, "nearest_atom_to_that_site_now_A": 2.73, "Ru_to_that_A": 3.0, "over_the_lowest_form_eV": {"r²SCAN": 0.5}}, {"form": "E", "Ru": {"neighbours_A": {"Al": [2.38, 2.39, 2.42, 2.42]}, "next_atom_beyond_those_A": 3.05, "Voronoi_volume_A3": 19.7, "from_the_nearest_Al_site_A": 1.76, "Bader_charge_e": -3.21}, "emptiest_Al_site_before_it_was_emptied": {"neighbours_A": {"Sc": [2.89, 2.89, 2.89, 2.89], "Al": [2.89, 2.89, 2.89, 2.89, 2.89, 2.89, 2.89, 2.89]}, "next_atom_beyond_those_A": 4.09, "Voronoi_volume_A3": 17.1}, "nearest_atom_to_that_site_now_A": 1.78, "Ru_to_that_A": 1.78, "over_the_lowest_form_eV": {"r²SCAN": 1.85}}], "main_hops": [{"hop": 1, "between_forms": ["D", "E"], "atoms_that_move_A": [["Ru", 1.86]], "Ru_at_the_top": {"neighbours_A": {"Al": [2.45, 2.45, 2.51, 2.77], "Sc": [2.84, 2.85]}, "next_atom_beyond_those_A": 3.23, "Voronoi_volume_A3": 19.7, "Bader_charge_e": -2.6}, "top_over_its_two_ends_eV": {"r²SCAN": [1.53, 0.17]}, "top_over_the_lowest_form_eV": {"r²SCAN": 2.03}}], "lowest_route_in_any_direction": {"hops_in_a_repeat": 8, "repeat_A": 4.09, "highest_hop": 1, "migration_barrier_eV": {"r²SCAN": 2.03, "PBEsol": 2.0, "RPBE": 1.83}}}], "at_the_boundary": [{"defect": "Ru in place of Al, with one Al vacancy", "searched": {"PET-MAD": {"starts": 131, "forms": 132, "paths": 496}, "r²SCAN": {"forms": 11, "paths": 5, "further_tops_looked_at": 4}}, "forms": [{"form": "A", "Ru": {"height_A": 2.14, "neighbours_A": {"Al": [2.43, 2.51, 2.51, 2.56, 2.56, 2.65, 2.65], "Sc": [2.8, 2.8]}, "next_atom_beyond_those_A": 3.65, "Voronoi_volume_A3": 14.0, "from_the_nearest_Al_site_A": 0.21}, "emptiest_Al_site_before_it_was_emptied": {"height_A": 0.22, "neighbours_A": {"Al": [2.56, 2.6, 2.69, 2.76, 2.76, 2.86], "Sc": [3.07, 3.07, 3.31, 3.31]}, "next_atom_beyond_those_A": 3.94, "Voronoi_volume_A3": 18.8}, "nearest_atom_to_that_site_now_A": 1.96, "Ru_to_that_A": 2.91, "host_atoms_well_off_their_sites": 1, "over_the_lowest_form_eV": {"r²SCAN": 0.0}}, {"form": "B", "Ru": {"height_A": 0.22, "neighbours_A": {"Al": [2.43, 2.46, 2.53, 2.6, 2.61, 2.62]}, "next_atom_beyond_those_A": 3.01, "Voronoi_volume_A3": 16.6, "from_the_nearest_Al_site_A": 0.17}, "emptiest_Al_site_before_it_was_emptied": {"height_A": 1.26, "neighbours_A": {"Al": [2.56, 2.69, 2.75, 2.77, 2.77, 3.07], "Sc": [2.85, 2.85, 2.96, 2.96]}, "next_atom_beyond_those_A": 3.89, "Voronoi_volume_A3": 17.1}, "nearest_atom_to_that_site_now_A": 2.29, "Ru_to_that_A": 4.75, "over_the_lowest_form_eV": {"r²SCAN": 0.04}}, {"form": "C", "Ru": {"height_A": 0.22, "neighbours_A": {"Al": [2.44, 2.48, 2.59, 2.6, 2.62, 2.64]}, "next_atom_beyond_those_A": 3.02, "Voronoi_volume_A3": 16.8, "from_the_nearest_Al_site_A": 0.08}, "emptiest_Al_site_before_it_was_emptied": {"height_A": 0.22, "neighbours_A": {"Al": [2.56, 2.6, 2.69, 2.76, 2.76, 2.86], "Sc": [3.07, 3.07, 3.31, 3.31]}, "next_atom_beyond_those_A": 3.94, "Voronoi_volume_A3": 18.8}, "nearest_atom_to_that_site_now_A": 2.0, "Ru_to_that_A": 4.51, "over_the_lowest_form_eV": {"r²SCAN": 0.58}}, {"form": "D", "Ru": {"height_A": 1.17, "neighbours_A": {"Al": [2.48, 2.5, 2.61, 2.61, 2.62], "Sc": [2.76, 2.76, 2.82, 2.83]}, "next_atom_beyond_those_A": 3.65, "Voronoi_volume_A3": 15.0, "from_the_nearest_Al_site_A": 0.26}, "emptiest_Al_site_before_it_was_emptied": {"height_A": 2.25, "neighbours_A": {"Al": [2.6, 2.72, 2.72, 2.74, 2.75, 3.07], "Sc": [2.88, 2.88, 2.92, 2.92]}, "next_atom_beyond_those_A": 3.82, "Voronoi_volume_A3": 17.2}, "nearest_atom_to_that_site_now_A": 2.35, "Ru_to_that_A": 3.32, "over_the_lowest_form_eV": {"r²SCAN": 0.98}}, {"form": "E", "Ru": {"height_A": 0.37, "neighbours_A": {"Al": [2.43, 2.52, 2.59, 2.68, 2.72, 2.82, 2.87], "Sc": [2.65, 2.82, 2.94]}, "next_atom_beyond_those_A": 3.74, "Voronoi_volume_A3": 15.1, "from_the_nearest_Al_site_A": 2.11}, "emptiest_Al_site_before_it_was_emptied": {"height_A": 0.22, "neighbours_A": {"Al": [2.56, 2.6, 2.69, 2.76, 2.76, 2.86], "Sc": [3.07, 3.07, 3.31, 3.31]}, "next_atom_beyond_those_A": 3.94, "Voronoi_volume_A3": 18.8}, "nearest_atom_to_that_site_now_A": 1.94, "Ru_to_that_A": 2.11, "over_the_lowest_form_eV": {"r²SCAN": 1.48}}], "main_hops": [{"hop": 1, "between_forms": ["one that isn't listed", "E"], "atoms_that_move_A": [["Al", 1.46]], "Al_at_the_top": {"height_A": 0.52, "neighbours_A": {"Ru": [2.58], "Al": [2.62], "Sc": [2.84, 2.86, 3.04, 3.09]}, "next_atom_beyond_those_A": 3.29, "Voronoi_volume_A3": 20.9}, "top_over_the_lowest_form_eV": {"r²SCAN": 1.57}}, {"hop": 2, "between_forms": ["E", "B"], "atoms_that_move_A": [["Ru", 2.13]], "Ru_at_the_top": {"height_A": 0.39, "neighbours_A": {"Al": [2.47, 2.51, 2.56, 2.62, 2.73, 2.97], "Sc": [2.69, 2.74, 2.78]}, "next_atom_beyond_those_A": 3.63, "Voronoi_volume_A3": 15.5}, "top_over_its_two_ends_eV": {"r²SCAN": [0.13, 1.56]}, "top_over_the_lowest_form_eV": {"r²SCAN": 1.61}}, {"hop": 3, "between_forms": ["C", "D"], "atoms_that_move_A": [["Ru", 2.65], ["Al", 2.51], ["Al", 2.16]], "Ru_at_the_top": {"height_A": 0.07, "neighbours_A": {"Sc": [2.49, 2.49], "Al": [2.59, 2.67, 2.76, 2.97]}, "next_atom_beyond_those_A": 3.41, "Voronoi_volume_A3": 19.4}, "top_over_its_two_ends_eV": {"r²SCAN": [2.0, 1.6]}, "top_over_the_lowest_form_eV": {"r²SCAN": 2.58}}], "lowest_route_along_[001]": {"hops_in_a_repeat": 10, "repeat_A": {"[001]": 4.09, "[1-20]": 0.0}, "highest_hop": 2, "migration_barrier_eV": {"r²SCAN": 1.61, "PBEsol": 1.67, "RPBE": 1.51}}, "lowest_route_along_[1-20]": {"hops_in_a_repeat": 20, "repeat_A": {"[001]": 0.0, "[1-20]": 9.14}, "highest_hop": 3, "migration_barrier_eV": {"r²SCAN": 2.58, "PBEsol": 2.57, "RPBE": 2.39}}}], "result": {"in the perfect crystal": {"migration_barrier_eV": {"r²SCAN": 2.03, "PBEsol": 2.0, "RPBE": 1.83}}, "along [001]": {"migration_barrier_eV": {"r²SCAN": 1.61, "PBEsol": 1.67, "RPBE": 1.51}}, "along [1-20]": {"migration_barrier_eV": {"r²SCAN": 2.58, "PBEsol": 2.57, "RPBE": 2.39}}, "segregation_energy_eV_negative_if_bound": {"r²SCAN": -1.89, "PBEsol": -2.08, "RPBE": -1.77}, "easiest_top_over_the_lowest_state_in_the_perfect_crystal_eV": {"r²SCAN": -0.28, "PBEsol": -0.41, "RPBE": -0.27}, "easiest_direction_less_the_perfect_crystal_eV": {"r²SCAN": -0.42, "PBEsol": -0.33, "RPBE": -0.32}, "agreement": "The methods agree on the sign. In r²SCAN, PBEsol and RPBE the migration barrier is lower along the boundary. They span 0.10 eV, or 24% of the largest.", "with_the_segregation_energy_counted": {"about": "That difference plus the segregation energy is the change in the activation energy of the flux that this defect carries, while it's dilute and in equilibrium with the perfect crystal. A strongly bound one soon fills its sites, and then gains less. Another defect may carry more.", "easiest_direction_less_the_perfect_crystal_eV": {"r²SCAN": -2.31, "PBEsol": -2.41, "RPBE": -2.09}, "agreement": "The methods agree on the sign. In r²SCAN, PBEsol and RPBE that flux has a lower activation energy along the boundary. They span 0.32 eV, or 13% of the largest."}, "log10_rates": {"about": "The common logarithm of (kT/h) exp(−E/kT), per second, with that migration barrier as E. The prefactor is assumed, and entropies and correlation are left out, so it may be off by a few powers of ten. It's for a defect that is already there.", "at_100_C": {"easiest direction": {"r²SCAN": -8.9, "PBEsol": -9.7, "RPBE": -7.5, "spread": 2.2}, "perfect crystal": {"r²SCAN": -14.5, "PBEsol": -14.1, "RPBE": -11.8, "spread": 2.7}}, "at_400_C": {"easiest direction": {"r²SCAN": 1.1, "PBEsol": 0.6, "RPBE": 1.8, "spread": 1.2}, "perfect crystal": {"r²SCAN": -2.1, "PBEsol": -1.8, "RPBE": -0.6, "spread": 1.5}}}}, "structures": {"of": "Ru in place of Al, with one Al vacancy, at the boundary, relaxed in r²SCAN", "cell_A": [[12.2598, 0.0, 0.0], [0.0, 9.1379, 0.0], [0.0, 0.0, 26.415]], "boundary_at_z_A": 13.21, "symbols": "Sc Sc Sc Sc Sc Sc Al Al Al Al Al Al Al Al Al Al Al Al Al Al Al Al Al Al Sc Sc Sc Sc Sc Sc Sc Sc Sc Sc Sc Sc Sc Sc Sc Sc Sc Sc Sc Sc Sc Sc Sc Sc Sc Sc Sc Sc Sc Sc Sc Sc Sc Sc Sc Sc Al Al Al Al Al Al Al Al Al Al Al Al Al Al Al Al Al Al Al Al Al Al Al Al Al Al Al Al Al Al Al Al Al Al Al Al Al Al Al Al Al Al Al Al Al Al Al Al Al Al Al Al Al Al Al Al Al Al Al Al Al Al Al Al Al Al Al Al Al Al Al Al Al Al Al Al Al Al Al Al Al Al Al Al Al Al Al Al Al Al Al Al Al Al Al Al Al Al Al Al Al Al Al Al Al Al Ru", "lowest_form_A": [[0.0, 8.48, 0.87], [0.0, 3.91, 25.54], [4.09, 8.48, 0.87], [4.09, 3.91, 25.54], [8.17, 8.48, 0.87], [8.17, 3.91, 25.54], [2.04, 1.54, 0.22], [2.04, 4.02, 1.26], [0.0, 2.27, 1.93], [0.0, 6.84, 24.49], [2.04, 8.59, 25.15], [2.04, 6.11, 26.2], [6.13, 1.54, 0.22], [6.13, 4.02, 1.26], [4.09, 2.27, 1.93], [4.09, 6.84, 24.49], [6.13, 8.59, 25.15], [6.13, 6.11, 26.2], [10.22, 1.54, 0.22], [10.22, 4.02, 1.26], [8.17, 2.27, 1.93], [8.17, 6.84, 24.49], [10.22, 8.59, 25.15], [10.22, 6.11, 26.2], [0.0, 5.03, 2.99], [-0.0, 1.41, 4.78], [-0.0, 6.88, 6.64], [-0.0, 3.25, 8.46], [-0.0, 8.63, 10.61], [-0.0, 5.68, 12.37], [-0.0, 0.41, 14.22], [0.0, 4.09, 16.08], [0.0, 7.75, 17.88], [0.0, 2.28, 19.76], [-0.0, 5.94, 21.64], [0.0, 0.45, 23.41], [4.09, 5.03, 3.0], [4.08, 1.4, 4.8], [4.07, 6.89, 6.64], [4.06, 3.22, 8.53], [4.0, 8.72, 10.41], [4.16, 5.33, 12.33], [4.14, 0.58, 14.08], [4.08, 4.1, 16.1], [4.08, 7.75, 17.89], [4.08, 2.28, 19.76], [4.08, 5.95, 21.63], [4.08, 0.44, 23.41], [8.17, 5.03, 3.0], [8.18, 1.4, 4.8], [8.18, 6.89, 6.64], [8.19, 3.22, 8.53], [8.26, 8.72, 10.41], [8.1, 5.32, 12.33], [8.12, 0.58, 14.08], [8.18, 4.1, 16.1], [8.18, 7.75, 17.89], [8.18, 2.28, 19.76], [8.18, 5.95, 21.63], [8.17, 0.44, 23.41], [2.04, 6.93, 2.27], [2.04, 0.47, 2.88], [-0.0, 7.81, 3.85], [2.04, 3.21, 3.9], [2.04, 5.95, 4.85], [2.03, 8.71, 5.69], [-0.0, 4.13, 5.73], [2.04, 2.3, 6.67], [-0.0, 0.49, 7.6], [2.05, 5.07, 7.64], [2.01, 7.87, 8.48], [1.96, 1.42, 9.49], [-0.0, 5.94, 9.4], [1.89, 3.94, 10.73], [2.1, 6.64, 10.87], [1.94, 1.21, 12.28], [2.08, 7.72, 13.21], [2.03, 4.96, 14.25], [0.0, 6.82, 15.09], [2.04, 2.26, 15.12], [2.06, 8.68, 16.03], [-0.0, 1.36, 16.98], [2.04, 5.92, 16.98], [2.04, 3.18, 17.91], [2.03, 0.44, 18.82], [0.0, 5.02, 18.84], [2.04, 6.84, 19.76], [-0.0, 8.67, 20.67], [2.04, 4.11, 20.71], [2.04, 1.35, 21.56], [2.04, 7.76, 22.51], [-0.0, 3.22, 22.56], [2.04, 5.02, 23.53], [2.04, 2.34, 24.14], [6.13, 6.93, 2.27], [6.13, 0.47, 2.89], [4.08, 7.81, 3.86], [6.13, 3.21, 3.92], [6.13, 5.95, 4.85], [6.13, 8.71, 5.72], [4.08, 4.13, 5.75], [6.13, 2.31, 6.67], [4.07, 0.49, 7.6], [6.13, 5.04, 7.57], [6.13, 7.84, 8.46], [6.13, 1.4, 9.41], [4.15, 5.96, 9.38], [6.13, 4.16, 10.35], [6.13, 6.86, 10.94], [4.14, 2.38, 11.35], [6.13, 0.61, 11.98], [6.13, 3.08, 13.03], [6.13, 7.61, 13.39], [6.13, 5.18, 14.47], [4.03, 6.84, 15.06], [6.13, 2.17, 15.47], [6.13, 8.63, 16.03], [4.04, 1.35, 16.96], [6.13, 5.93, 17.05], [6.13, 3.21, 17.97], [6.13, 0.45, 18.79], [4.07, 5.02, 18.85], [6.13, 6.85, 19.76], [4.08, 8.67, 20.66], [6.13, 4.11, 20.72], [6.13, 1.35, 21.56], [6.13, 7.76, 22.51], [4.08, 3.22, 22.56], [6.13, 5.02, 23.53], [6.13, 2.35, 24.14], [10.22, 6.93, 2.27], [10.22, 0.47, 2.88], [8.17, 7.81, 3.86], [10.22, 3.21, 3.9], [10.22, 5.95, 4.85], [10.23, 8.71, 5.7], [8.17, 4.13, 5.75], [10.22, 2.3, 6.67], [8.19, 0.49, 7.6], [10.21, 5.07, 7.63], [10.24, 7.87, 8.48], [10.3, 1.42, 9.49], [8.11, 5.96, 9.38], [10.36, 3.93, 10.73], [10.16, 6.64, 10.87], [8.12, 2.37, 11.35], [10.32, 1.22, 12.28], [12.26, 3.09, 13.36], [10.18, 7.72, 13.21], [10.23, 4.96, 14.25], [8.23, 6.84, 15.06], [10.22, 2.26, 15.12], [10.2, 8.68, 16.03], [8.22, 1.35, 16.96], [10.23, 5.92, 16.98], [10.23, 3.18, 17.91], [10.23, 0.44, 18.82], [8.19, 5.02, 18.85], [10.22, 6.84, 19.76], [8.17, 8.67, 20.66], [10.22, 4.1, 20.71], [10.22, 1.35, 21.56], [10.22, 7.76, 22.51], [8.17, 3.22, 22.56], [10.22, 5.02, 23.53], [10.22, 2.35, 24.14], [-0.0, 2.25, 11.07]], "top_of_the_easiest_route_A": [[0.0, 8.48, 0.87], [0.0, 3.91, 25.54], [4.09, 8.48, 0.87], [4.09, 3.91, 25.54], [8.17, 8.48, 0.87], [8.17, 3.91, 25.54], [2.04, 1.54, 0.22], [2.04, 4.02, 1.26], [0.0, 2.27, 1.93], [0.0, 6.84, 24.49], [2.04, 8.59, 25.15], [2.04, 6.11, 26.2], [6.13, 1.54, 0.22], [6.13, 4.02, 1.26], [4.09, 2.27, 1.93], [4.09, 6.84, 24.49], [6.13, 8.59, 25.15], [6.13, 6.11, 26.2], [10.22, 1.54, 0.22], [10.22, 4.02, 1.26], [8.17, 2.27, 1.93], [8.17, 6.84, 24.49], [10.22, 8.59, 25.15], [10.22, 6.11, 26.2], [0.01, 5.04, 2.99], [0.02, 1.41, 4.78], [0.02, 6.89, 6.63], [0.03, 3.22, 8.52], [0.1, 8.73, 10.45], [-0.09, 5.36, 12.35], [-0.11, 0.55, 14.12], [-0.04, 4.1, 16.12], [-0.02, 7.74, 17.91], [-0.01, 2.27, 19.77], [-0.02, 5.94, 21.64], [-0.01, 0.45, 23.42], [4.09, 5.04, 2.99], [4.09, 1.41, 4.78], [4.09, 6.89, 6.64], [4.11, 3.24, 8.48], [4.04, 8.7, 10.41], [4.2, 5.4, 12.36], [4.12, 0.39, 14.19], [4.08, 4.11, 16.12], [4.06, 7.74, 17.91], [4.07, 2.28, 19.78], [4.07, 5.94, 21.64], [4.08, 0.45, 23.42], [8.18, 5.04, 2.98], [8.18, 1.41, 4.77], [8.19, 6.89, 6.62], [8.2, 3.21, 8.48], [8.19, 8.74, 10.25], [8.22, 5.35, 12.32], [8.16, 0.62, 14.12], [8.08, 4.06, 16.01], [8.14, 7.74, 17.93], [8.14, 2.28, 19.78], [8.16, 5.94, 21.64], [8.16, 0.44, 23.42], [2.05, 6.93, 2.27], [2.05, 0.48, 2.88], [0.01, 7.81, 3.85], [2.05, 3.22, 3.9], [2.06, 5.95, 4.84], [2.06, 8.72, 5.7], [0.02, 4.14, 5.74], [2.06, 2.31, 6.66], [0.03, 0.49, 7.59], [2.06, 5.06, 7.62], [2.06, 7.84, 8.47], [2.09, 1.43, 9.47], [-0.0, 5.96, 9.39], [2.09, 4.05, 10.55], [2.06, 6.67, 10.93], [-0.04, 2.39, 11.38], [2.14, 1.2, 12.35], [2.01, 7.7, 13.27], [2.09, 4.9, 14.27], [0.04, 6.82, 15.08], [2.01, 2.21, 15.21], [2.02, 8.66, 16.03], [0.02, 1.34, 16.98], [2.02, 5.92, 16.98], [2.02, 3.17, 17.93], [2.02, 0.43, 18.84], [-0.02, 5.01, 18.86], [2.03, 6.83, 19.77], [-0.01, 8.67, 20.68], [2.03, 4.1, 20.73], [2.03, 1.35, 21.58], [2.03, 7.76, 22.52], [-0.01, 3.21, 22.57], [2.03, 5.02, 23.54], [2.03, 2.35, 24.15], [6.13, 6.93, 2.26], [6.14, 0.47, 2.88], [4.09, 7.81, 3.85], [6.14, 3.22, 3.9], [6.14, 5.95, 4.83], [6.14, 8.71, 5.68], [4.1, 4.14, 5.73], [6.14, 2.31, 6.64], [4.09, 0.49, 7.58], [6.15, 5.06, 7.57], [6.13, 7.85, 8.43], [6.13, 1.42, 9.41], [4.13, 5.95, 9.41], [6.2, 4.19, 10.35], [6.19, 6.86, 10.95], [4.24, 2.41, 11.24], [6.15, 0.65, 12.07], [6.16, 7.5, 13.44], [6.26, 3.32, 13.12], [4.03, 6.8, 15.1], [5.99, 2.15, 15.36], [6.12, 8.66, 16.08], [4.0, 1.33, 17.03], [6.11, 5.93, 16.99], [6.1, 3.2, 17.93], [6.1, 0.44, 18.84], [4.06, 5.01, 18.86], [6.11, 6.82, 19.76], [4.07, 8.66, 20.68], [6.11, 4.11, 20.74], [6.11, 1.35, 21.58], [6.11, 7.76, 22.52], [4.08, 3.22, 22.57], [6.12, 5.02, 23.54], [6.12, 2.35, 24.15], [10.23, 6.93, 2.26], [10.23, 0.47, 2.88], [8.18, 7.81, 3.84], [10.23, 3.22, 3.9], [10.23, 5.95, 4.84], [10.24, 8.72, 5.68], [8.19, 4.14, 5.72], [10.25, 2.31, 6.64], [8.19, 0.5, 7.53], [10.24, 5.06, 7.58], [10.26, 7.84, 8.43], [10.26, 1.41, 9.39], [8.2, 5.96, 9.37], [10.21, 4.16, 10.36], [10.22, 6.85, 10.93], [8.14, 2.36, 11.33], [10.18, 0.63, 11.98], [10.21, 3.09, 13.05], [10.2, 7.62, 13.39], [10.18, 5.19, 14.47], [8.14, 6.84, 15.12], [10.18, 2.16, 15.48], [10.19, 8.62, 16.05], [8.12, 1.34, 17.02], [10.18, 5.91, 17.06], [10.18, 3.2, 17.98], [10.2, 0.45, 18.81], [8.14, 5.0, 18.84], [10.2, 6.84, 19.77], [8.15, 8.67, 20.68], [10.2, 4.1, 20.73], [10.2, 1.35, 21.58], [10.2, 7.76, 22.52], [8.16, 3.22, 22.57], [10.21, 5.02, 23.54], [10.21, 2.35, 24.15], [3.76, 3.0, 13.59]]}, "notes_on_the_results": {"doubts": ["For Ru in place of Al, with one Al vacancy, at the boundary: its highest hop along [1-20] moves 3 atoms at once, by 7.3 Å in all, in a cell only 9.1 Å wide, so its barrier may depend on that width."]}, "run_times": ["search for forms and paths on the learned potential PET-MAD (167 atoms): 4,291 s on 16 vCPUs (AMD EPYC).", "r²SCAN relaxations of forms, paths and saddles in the DFT code, 6 runs (167 atoms): 19 to 91 s each on one H100.", "force constants on the learned potential PET-MAD, from which DFT's optimiser starts, 5 runs (167 atoms): 47 to 202 s each on 8 vCPUs (AMD EPYC, Intel Xeon).", "search for forms and paths on the learned potential PET-MAD, 9 runs (107 to 167 atoms): 4 to 319 s each on 8 vCPUs (AMD EPYC, Intel Xeon).", "r²SCAN single point, with a search for lower electronic states, in the DFT code, 9 runs (167 to 168 atoms): 30 to 39 s each on one H100.", "PBEsol stresses of the perfect crystal, for its lattice, in the DFT code (4 atoms): 5 s on 16 vCPUs (AMD EPYC).", "PBEsol single point, with a search for lower electronic states, in the DFT code, 6 runs (167 to 168 atoms): 19 to 36 s each on one H100.", "RPBE stresses of the perfect crystal, for its lattice, in the DFT code (4 atoms): 5 s on 16 vCPUs (AMD EPYC).", "RPBE single point, with a search for lower electronic states, in the DFT code, 6 runs (167 to 168 atoms): 19 to 28 s each on one H100.", "r²SCAN relaxations of forms, paths and saddles in the DFT code, 7 runs (107 atoms): 130 to 430 s each on 8 vCPUs (AMD EPYC, AMD EPYC 9755).", "r²SCAN single point, with a search for lower electronic states, in the DFT code, 7 runs (107 to 108 atoms): 334 to 490 s each on 8 vCPUs (AMD EPYC 9755, Intel Xeon, Intel Xeon 6975P-C).", "PBEsol single point, with a search for lower electronic states, in the DFT code, 4 runs (107 to 108 atoms): 115 to 187 s each on 8 vCPUs (AMD EPYC, AMD EPYC 9755, Intel Xeon Platinum 8488C).", "RPBE single point, with a search for lower electronic states, in the DFT code, 4 runs (107 to 108 atoms): 105 to 154 s each on 8 vCPUs (AMD EPYC, AMD EPYC 9755)."]}